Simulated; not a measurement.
{"formula": "InSnS3", "space_group": "P-31m", "property": "orbital make-up of the electronic states", "method": {"name": "r²SCAN+rVV10, with Löwdin's projections of the states", "program": "our DFT code", "known_error": "In our tests on 61 crystals, our DFT code and VASP agreed within 0.05 eV on a centre and 1 point on a share nine times in ten, but another choice of orbitals often changes a share by 10 to 60% of itself, and typically moves a centre by 0.1 eV, or by 0.3 for an early metal's d and 0.7 for a metal's p."}, "notes": ["Our DFT code projects the states on free atoms' orbitals, made orthogonal by Löwdin's method, and our own script averages over energy, so counts and shares are approximate.", "A shell's centre is the mean energy of the middle 80% of its filled states, over all its element's atoms, and its marks are the means around their 10% and 90% points. Its count includes its share of the bonds, so a formally empty shell has one too.", "Energies are from the valence-band top, and states are counted down to −17 eV. A shell may have gaps between its marks, so its centre is a mean and needn't be a level. Weight in a distant band can pull a mark far out, and the centre too.", "The shares of the highest filled and the lowest empty state are means over any states that are degenerate with them. Those within 0.3 eV can differ, since a flatter band nearby can outweigh that state.", "The rest of the states lies in shells that aren't named, such as most elements' outer s, or in no orbital, as between the atoms.", "These states are calculated without spin–orbit coupling, which would split In 5p and Sn 5p."], "caution": "The crystal's structure or ground state is in some doubt; see the notes after the results.", "values": {"filled_shells": {"In 5s": {"electrons_per_atom": 1.0, "centre_eV": -6.06, "lower_mark_eV": -12.4, "upper_mark_eV": -3.5}, "In 5p": {"electrons_per_atom": 1.5, "centre_eV": null, "lower_mark_eV": null, "upper_mark_eV": -1.9}, "Sn 5s": {"electrons_per_atom": 1.2, "centre_eV": -7.96, "lower_mark_eV": -13.4, "upper_mark_eV": -4.0}, "Sn 5p": {"electrons_per_atom": 2.1, "centre_eV": null, "lower_mark_eV": null, "upper_mark_eV": -0.8}, "S 3p": {"electrons_per_atom": 4.5, "centre_eV": -2.59, "lower_mark_eV": -5.5, "upper_mark_eV": -0.9}}, "shares_within_0.3_eV_of_the_valence_band_top_percent": {"S 3p": 65, "Sn 5p": 23, "Sn 5s": 4, "In 5s": 2, "In 5p": 2, "the rest": 4}, "shares_within_0.3_eV_of_the_conduction_band_bottom_percent": {"S 3p": 38, "In 5s": 20, "Sn 5s": 18, "Sn 5p": 8, "In 5p": 1, "the rest": 15}, "shares_of_the_highest_filled_state_percent": {"S 3p": 74, "Sn 5p": 14, "Sn 5s": 7, "In 5p": 1, "In 5s": 1, "the rest": 4}, "shares_of_the_lowest_empty_state_percent": {"S 3p": 34, "In 5s": 23, "Sn 5s": 19, "Sn 5p": 8, "the rest": 16}}, "structure": {"cell": {"a": 6.499, "c": 6.715}, "sites": [["In", "2c", "1/3", "2/3", 0], ["Sn", "2e", 0, 0, 0.1982], ["S", "6k", 0.3683, 0, 0.2547]], "relaxed_in": "r²SCAN+rVV10", "starting_structure": "a guess, made by putting other elements into a structure that a learned potential had relaxed, and scaling its cell"}, "ground_state": {"method": "r²SCAN+rVV10", "program": "our DFT code", "energy_above_hull_meV_per_atom": 156, "magnetic_order": "none"}, "notes_on_the_results": {"notes": ["Part of In 5p lies far down, among the s bands, which pull its lower mark down to −13.2 eV, and can pull its centre too, which comes out at −6.28 eV, so neither is given as a value.", "Part of Sn 5p lies far down, among the s bands, which pull its lower mark down to −12.6 eV, and can pull its centre too, which comes out at −4.80 eV, so neither is given as a value.", "The remaining notes are on the crystal's structure and ground state.", "At its size, the gap in r²SCAN+rVV10 is typically 20 to 40% too narrow, by our tests, and can be under half the real one."]}, "run_times": {"this_property": ["Our DFT code, r²SCAN+rVV10 single point with density of states (10 atoms, 5×5×5 k-mesh, 900-point k-mesh for the density of states): 13 s on 16 vCPUs (AMD EPYC)."]}}